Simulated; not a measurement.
{"material": "P4₁2₁2 SiO₂(101) on P6₃/mmc MoS₂(0001)", "family": "junctions of semiconductors and insulators", "design": {"substrate": "MoS2", "film": "SiO2 P4_12_12", "fit": 1}, "method": "One abrupt interface between two stoichiometric slabs in vacuum, at 0 K, with the film strained to the substrate. Indices are on the axes of each space group's standard setting. Each crystal was relaxed beforehand in r²SCAN+rVV10 in VASP. The learned potential PET-MAD ranked its faces and endings, and with D3 chose the arrangement, and but for magnetic metals and some other magnets set the film's thinning and inner displacements and each slab's far face, which DFT holds as they are. r²SCAN+rVV10 in our DFT code (PAW, 480 eV, dipole correction) relaxed up to 6 Å on each side of the interface, and the same atoms of each slab alone, for up to three pairs of endings. The values are those of the pair with the highest work of separation less the cost of its two cuts, which is the potential's less what the bare slabs gain in DFT. Band edges are those of the unstrained bulk crystals in HSE06, plus any spin–orbit shift from r²SCAN in VASP, lined up by the atoms' potentials in each slab's middle, and followed to the interface along any field there.", "check_against_measurements": {"summary": "The valence offsets were compared with published measurements on 103 pairs, whatever face was measured, and the conduction offsets on 40, many of them derived from measured gaps. They were 0.91 and 0.93 eV off (root mean square). Half of the valence offsets were within 0.38 eV, but 19 missed by over 1 eV, and the worst by 3.9 eV. Sorted afterwards, those with a face that is said to be made neutral by a partly filled plane, or with a warning of a field, did no better than predicting no change, and those with a gap of over 6 eV were about 1.2 eV off. The work and the dipole are unchecked. About a fifth of the library was added after this comparison: most of its magnets, ordered alloys and semimetals, every crystal of over 24 atoms, and those with Pr, Nd or a noble gas.", "properties": {"valence offset": {"bar": "missed, with a mean error in a change of 0.92 eV, against a bar of 0.35 and 1.76 for predicting no change", "least_change_taken_as_resolved": "0.95 eV"}, "conduction offset": {"bar": "missed, with a mean error in a change of 0.70 eV, against a bar of 0.35 and 1.42 for predicting no change", "least_change_taken_as_resolved": "0.95 eV"}}}, "warnings": ["Nothing tests how far the two crystals would react in time, or whether this interface could be grown. Other faces, endings or oxygen contents can give very different values."], "caution": "Some of these results are doubtful; see the notes after them.", "substrate": {"formula": "MoS2", "space_group": "P6_3/mmc", "lattice_lengths_A": [3.175, 3.175, 12.402], "face": "(0001)", "cells_in_the_ending": 1, "outer_planes_before_relaxing": "S, Mo at 1.6 Å", "on_the_relaxed_bare_face": "each element's outermost atom lies at a depth of 0.0 Å for S and 1.6 Å for Mo", "hse06_gap_eV": 1.45, "r2scan_rvv10_gap_without_spin_orbit_coupling_eV": 1.01, "spin_orbit_coupling_included": true, "bare_ionisation_energy_eV": 5.73, "bare_electron_affinity_eV": 4.29}, "film": {"formula": "SiO2", "space_group": "P4_12_12", "lattice_lengths_A": [4.954, 4.954, 6.855], "face": "(101)", "cells_in_the_ending": 1, "outer_planes_before_relaxing": "O, SiO at 1.5 Å, SiO₂ at 2.0 Å, SiO₂ at 2.5 Å", "on_the_relaxed_bare_face": "each element's outermost atom lies at a depth of 0.0 Å for O and 1.1 Å for Si", "note": "The lattice lengths are the unstrained crystal's, and the bare levels the strained film's.", "hse06_gap_eV": 7.56, "r2scan_rvv10_gap_without_spin_orbit_coupling_eV": 6.27, "spin_orbit_coupling_included": false, "bare_ionisation_energy_eV": 10.12, "bare_electron_affinity_eV": 2.57}, "fit": "2 cells of SiO₂(101) on 9 of MoS₂(0001), with [11-1] along [11-20], in 78.6 Å² and 228 atoms; the film is strained by −2.5% and −3.9% in the plane and −0.5% along its normal", "values": {"valence_offset_eV": -3.77, "conduction_offset_eV": 2.34, "work_of_separation_J_per_m2": 0.1, "shortest_distance_across_A": 1.6, "interface_dipole_eV": 0.62, "alignment": "straddling (type I), with the lower conduction edge in MoS₂ and the higher valence edge in MoS₂"}, "standard_errors": {}, "definitions": {"valence_offset_eV": "The film's valence edge less the substrate's.", "conduction_offset_eV": "The film's conduction edge less the substrate's.", "work_of_separation_J_per_m2": "The energy to part the interface into two relaxed slabs, with the film still strained.", "shortest_distance_across_A": "The shortest distance between an atom of the substrate and one of the film.", "interface_dipole_eV": "How far joining raises the film's levels against the substrate's, from where a common vacuum level puts them."}, "search": ["the learned potential PET-MAD, with D3's dispersion, relaxed 32 placings, and has a work of separation of 0.36 J/m² for this one", "MoS₂ ends, before relaxing and in one cell of its face, in S, Mo at 1.6 Å", "SiO₂ ends, before relaxing and in one cell of its face, in O, SiO at 1.5 Å, SiO₂ at 2.0 Å, SiO₂ at 2.5 Å", "SiO₂ is chiral, and the search may have laid it in either hand"], "other_endings": [], "bonding": "shortest distance across 1.60 Å (O–S, the film's atom first); contacts within 1.17 times their covalent radii and 0.7 Å of both atoms' shortest: O–S 1.3 per nm² at 1.60 Å, Si–S 2.5 per nm² at 2.40–2.41 Å", "structure": {"cell_A": [[9.524, 0.0, 0.0], [-4.762, 8.248, 0.0], [0.0, 0.0, 56.0]], "symbols": "S Mo S S Mo S S Mo S S Mo S S Mo S S Mo S S Mo S S Mo S S Mo S S Mo S S Mo S S Mo S S Mo S S Mo S S Mo S S Mo S S Mo S S Mo S S Mo S S Mo S S Mo S S Mo S S Mo S S Mo S S Mo S S Mo S S Mo S S Mo S S Mo S S Mo S S Mo S S Mo S S Mo S S Mo S S Mo S S Mo S O Si O O Si O O Si O O Si O O Si O O Si O O Si O O Si O O Si O O Si O O Si O O Si O O Si O O Si O O Si O O Si O O Si O O Si O O Si O O Si O O Si O O Si O O Si O O Si O O Si O O Si O O Si O O Si O O Si O O Si O O Si O O Si O O Si O O Si O O Si O O Si O O Si O O Si O O Si O O Si O", "substrate_atoms": 108, "positions_from_the_learned_potential_A": [[1.59, 0.92, 6.68], [-0.0, 1.83, 8.24], [1.59, 0.92, 9.79], [-0.0, 1.83, 12.84], [1.59, 0.92, 14.4], [-0.0, 1.83, 15.95], [1.59, 0.92, 19.04], [-0.0, 1.83, 20.6], [1.59, 0.92, 22.15], [0.08, 1.78, 25.21], [1.69, 0.87, 26.8], [-0.0, 1.81, 28.09], [-0.0, 3.67, 6.68], [-1.59, 4.58, 8.24], [-0.0, 3.67, 9.79], [-1.59, 4.58, 12.84], [-0.0, 3.67, 14.4], [-1.59, 4.58, 15.95], [-0.0, 3.67, 19.04], [-1.59, 4.58, 20.6], [-0.0, 3.67, 22.15], [-1.58, 4.62, 25.12], [-0.0, 3.7, 26.67], [-1.57, 4.57, 28.24], [-1.59, 6.42, 6.68], [-3.18, 7.33, 8.24], [-1.59, 6.42, 9.79], [-3.17, 7.33, 12.84], [-1.59, 6.42, 14.4], [-3.17, 7.33, 15.95], [-1.59, 6.42, 19.04], [-3.17, 7.33, 20.6], [-1.59, 6.42, 22.15], [-3.17, 7.35, 25.2], [-1.62, 6.42, 26.74], [-3.19, 7.25, 28.45], [4.76, 0.92, 6.68], [3.17, 1.83, 8.24], [4.76, 0.92, 9.79], [3.17, 1.83, 12.84], [4.76, 0.92, 14.4], [3.17, 1.83, 15.95], [4.76, 0.92, 19.04], [3.17, 1.83, 20.6], [4.76, 0.92, 22.15], [3.16, 1.83, 25.2], [4.74, 0.95, 26.74], [3.28, 1.94, 28.5], [3.17, 3.67, 6.68], [1.59, 4.58, 8.24], [3.17, 3.67, 9.79], [1.59, 4.58, 12.84], [3.17, 3.67, 14.4], [1.59, 4.58, 15.95], [3.17, 3.67, 19.04], [1.59, 4.58, 20.6], [3.17, 3.67, 22.15], [1.61, 4.57, 25.14], [3.19, 3.66, 26.75], [1.55, 4.6, 28.21], [1.59, 6.42, 6.68], [-0.0, 7.33, 8.24], [1.59, 6.42, 9.79], [-0.0, 7.33, 12.84], [1.59, 6.42, 14.4], [-0.0, 7.33, 15.95], [1.59, 6.42, 19.04], [-0.0, 7.33, 20.6], [1.59, 6.42, 22.15], [-0.03, 7.36, 25.16], [1.58, 6.42, 26.68], [0.0, 7.34, 28.22], [7.94, 0.92, 6.68], [6.35, 1.83, 8.24], [7.93, 0.92, 9.79], [6.35, 1.83, 12.84], [7.94, 0.92, 14.4], [6.35, 1.83, 15.95], [7.94, 0.92, 19.04], [6.35, 1.83, 20.6], [7.94, 0.92, 22.15], [6.32, 1.82, 25.12], [7.9, 0.88, 26.67], [6.37, 1.84, 28.23], [6.35, 3.67, 6.68], [4.76, 4.58, 8.24], [6.35, 3.67, 9.79], [4.76, 4.58, 12.84], [6.35, 3.67, 14.4], [4.76, 4.58, 15.95], [6.35, 3.67, 19.04], [4.76, 4.58, 20.6], [6.35, 3.67, 22.15], [4.75, 4.6, 25.16], [6.37, 3.66, 26.67], [4.81, 4.57, 28.24], [4.76, 6.42, 6.68], [3.17, 7.33, 8.24], [4.76, 6.42, 9.79], [3.17, 7.33, 12.84], [4.76, 6.42, 14.4], [3.17, 7.33, 15.95], [4.76, 6.42, 19.04], [3.17, 7.33, 20.6], [4.76, 6.42, 22.15], [3.19, 7.31, 25.13], [4.77, 6.42, 26.75], [3.14, 7.34, 28.23], [5.14, 1.45, 49.32], [5.9, 0.73, 48.19], [7.53, 0.29, 48.32], [-1.87, 3.41, 47.69], [4.32, 5.35, 47.4], [2.38, 2.72, 47.54], [2.77, 5.2, 47.51], [1.53, 4.14, 47.28], [5.91, 1.64, 46.77], [5.23, 4.21, 46.92], [6.49, 3.12, 46.66], [8.22, 0.02, 45.73], [6.99, 3.43, 45.17], [1.41, 3.69, 44.21], [2.96, 3.24, 44.23], [2.87, 6.55, 43.8], [6.81, 4.07, 43.72], [4.85, 1.5, 43.66], [5.27, 4.0, 43.25], [4.13, 2.86, 43.18], [8.24, 0.7, 43.11], [-1.8, 3.24, 42.69], [-0.65, 2.12, 42.7], [3.5, 2.77, 41.7], [-0.03, 2.06, 41.21], [3.86, 2.27, 40.21], [5.41, 1.83, 40.21], [5.32, 5.14, 39.8], [-0.27, 2.65, 39.73], [7.3, 0.08, 39.66], [7.72, 2.59, 39.25], [6.59, 1.45, 39.19], [3.55, 3.41, 39.11], [3.03, 5.95, 38.69], [4.18, 4.83, 38.7], [5.95, 1.35, 37.7], [4.8, 4.77, 37.21], [6.31, 0.85, 36.22], [7.86, 0.42, 36.22], [-1.75, 3.72, 35.81], [4.57, 5.36, 35.73], [2.61, 2.79, 35.67], [3.03, 5.3, 35.25], [1.89, 4.16, 35.19], [6.0, 1.99, 35.12], [5.47, 4.55, 34.69], [6.61, 3.43, 34.7], [1.34, 3.84, 33.72], [7.03, 3.44, 33.12], [1.28, 3.21, 32.26], [2.66, 2.51, 31.71], [2.7, 6.22, 32.4], [6.59, 3.79, 31.61], [4.86, 1.09, 31.19], [5.02, 3.59, 31.23], [4.0, 2.41, 30.86], [7.88, 0.36, 31.25], [7.53, 2.87, 30.68], [-0.9, 1.75, 30.98], [3.04, 5.45, 30.01], [-2.01, 5.57, 49.32], [-1.24, 4.86, 48.19], [0.38, 4.41, 48.32], [0.51, 7.53, 47.69], [1.94, 1.23, 47.4], [4.76, 6.85, 47.54], [0.39, 1.07, 47.51], [8.67, 0.01, 47.28], [-1.24, 5.77, 46.77], [2.85, 0.08, 46.92], [-0.66, 7.24, 46.66], [1.08, 4.15, 45.73], [-0.15, 7.55, 45.17], [3.79, 7.81, 44.21], [-4.18, 7.36, 44.23], [0.49, 2.43, 43.8], [-0.34, 8.19, 43.72], [-2.3, 5.62, 43.66], [-1.88, 8.13, 43.25], [-3.01, 6.99, 43.18], [1.1, 4.82, 43.11], [0.58, 7.36, 42.69], [1.73, 6.25, 42.7], [-3.64, 6.89, 41.7], [2.35, 6.18, 41.21], [-3.28, 6.39, 40.21], [-1.73, 5.96, 40.21], [2.94, 1.01, 39.8], [2.11, 6.78, 39.73], [0.15, 4.2, 39.66], [0.58, 6.71, 39.25], [-0.56, 5.57, 39.19], [-3.59, 7.53, 39.11], [0.65, 1.83, 38.69], [1.8, 0.71, 38.7], [-1.19, 5.48, 37.7], [2.42, 0.64, 37.21], [-0.83, 4.98, 36.22], [0.72, 4.54, 36.22], [0.63, 7.84, 35.81], [2.18, 1.24, 35.73], [4.99, 6.91, 35.67], [0.64, 1.17, 35.25], [9.04, 0.03, 35.19], [-1.14, 6.12, 35.12], [3.09, 0.42, 34.69], [-0.52, 7.55, 34.71], [3.77, 8.15, 33.69], [0.01, 7.51, 33.17], [3.7, 7.46, 32.25], [5.18, 7.16, 31.61], [0.11, 2.1, 32.19], [-0.22, 7.8, 31.61], [-2.6, 5.29, 31.12], [-1.79, 7.71, 31.16], [-3.04, 6.79, 30.79], [0.92, 4.43, 31.29], [0.77, 6.88, 30.78], [1.9, 5.72, 31.04], [0.14, 1.68, 29.7]], "relaxed_positions_A": [[1.59, 0.92, 6.68], [-0.0, 1.83, 8.24], [1.59, 0.92, 9.79], [0.0, 1.83, 12.84], [1.59, 0.92, 14.4], [0.0, 1.83, 15.95], [1.59, 0.92, 19.04], [0.0, 1.83, 20.6], [1.59, 0.92, 22.15], [0.01, 1.77, 25.23], [1.64, 0.81, 26.77], [-0.01, 1.78, 28.12], [-0.0, 3.67, 6.68], [-1.59, 4.58, 8.24], [-0.0, 3.67, 9.79], [-1.59, 4.58, 12.84], [0.0, 3.67, 14.4], [-1.59, 4.58, 15.95], [0.0, 3.67, 19.04], [-1.59, 4.58, 20.6], [0.0, 3.67, 22.15], [-1.64, 4.59, 25.19], [-0.04, 3.68, 26.73], [-1.62, 4.55, 28.3], [-1.59, 6.42, 6.68], [-3.18, 7.33, 8.24], [-1.59, 6.42, 9.79], [-3.17, 7.33, 12.84], [-1.59, 6.42, 14.4], [-3.17, 7.33, 15.95], [-1.59, 6.42, 19.04], [-3.17, 7.33, 20.6], [-1.59, 6.42, 22.15], [-3.26, 7.28, 25.24], [-1.69, 6.4, 26.8], [-3.22, 7.24, 28.54], [4.76, 0.92, 6.68], [3.17, 1.83, 8.24], [4.76, 0.92, 9.79], [3.17, 1.83, 12.84], [4.76, 0.92, 14.4], [3.17, 1.83, 15.95], [4.76, 0.92, 19.04], [3.17, 1.83, 20.6], [4.76, 0.92, 22.15], [3.12, 1.84, 25.28], [4.65, 0.96, 26.86], [3.27, 1.96, 28.73], [3.17, 3.67, 6.68], [1.59, 4.58, 8.24], [3.17, 3.67, 9.79], [1.59, 4.58, 12.84], [3.17, 3.67, 14.4], [1.59, 4.58, 15.95], [3.17, 3.67, 19.04], [1.59, 4.58, 20.6], [3.17, 3.67, 22.15], [1.58, 4.56, 25.23], [3.13, 3.64, 26.88], [1.48, 4.58, 28.31], [1.59, 6.42, 6.68], [-0.0, 7.33, 8.24], [1.59, 6.42, 9.79], [0.0, 7.33, 12.84], [1.59, 6.42, 14.4], [0.0, 7.33, 15.95], [1.59, 6.42, 19.04], [0.0, 7.33, 20.6], [1.59, 6.42, 22.15], [-0.09, 7.36, 25.26], [1.54, 6.4, 26.78], [-0.08, 7.31, 28.3], [7.94, 0.92, 6.68], [6.35, 1.83, 8.24], [7.93, 0.92, 9.79], [6.35, 1.83, 12.84], [7.94, 0.92, 14.4], [6.35, 1.83, 15.95], [7.94, 0.92, 19.04], [6.35, 1.83, 20.6], [7.94, 0.92, 22.15], [6.24, 1.8, 25.22], [7.86, 0.87, 26.74], [6.32, 1.82, 28.32], [6.35, 3.67, 6.68], [4.76, 4.58, 8.24], [6.35, 3.67, 9.79], [4.76, 4.58, 12.84], [6.35, 3.67, 14.4], [4.76, 4.58, 15.95], [6.35, 3.67, 19.04], [4.76, 4.58, 20.6], [6.35, 3.67, 22.15], [4.68, 4.56, 25.27], [6.32, 3.64, 26.76], [4.77, 4.55, 28.34], [4.76, 6.42, 6.68], [3.17, 7.33, 8.24], [4.76, 6.42, 9.79], [3.17, 7.33, 12.84], [4.76, 6.42, 14.4], [3.17, 7.33, 15.95], [4.76, 6.42, 19.04], [3.17, 7.33, 20.6], [4.76, 6.42, 22.15], [3.14, 7.28, 25.22], [4.71, 6.4, 26.84], [3.09, 7.34, 28.32], [5.19, 1.44, 49.38], [5.95, 0.72, 48.25], [7.57, 0.28, 48.38], [-1.82, 3.4, 47.75], [4.37, 5.34, 47.47], [2.43, 2.71, 47.61], [2.82, 5.19, 47.57], [1.58, 4.13, 47.34], [5.96, 1.63, 46.83], [5.28, 4.2, 46.98], [6.53, 3.11, 46.72], [8.27, 0.01, 45.8], [7.04, 3.42, 45.23], [1.46, 3.68, 44.27], [3.01, 3.23, 44.29], [2.92, 6.54, 43.86], [6.86, 4.06, 43.78], [4.9, 1.49, 43.72], [5.32, 3.99, 43.31], [4.18, 2.85, 43.25], [8.29, 0.69, 43.17], [-1.76, 3.23, 42.75], [-0.6, 2.11, 42.76], [3.55, 2.76, 41.76], [0.02, 2.05, 41.27], [3.91, 2.26, 40.27], [5.46, 1.82, 40.28], [5.37, 5.13, 39.87], [-0.22, 2.64, 39.79], [7.35, 0.07, 39.73], [7.77, 2.58, 39.31], [6.63, 1.44, 39.25], [3.6, 3.4, 39.18], [3.08, 5.94, 38.76], [4.23, 4.82, 38.76], [6.0, 1.35, 37.77], [4.85, 4.76, 37.28], [6.36, 0.84, 36.28], [7.91, 0.41, 36.28], [-1.7, 3.71, 35.87], [4.61, 5.35, 35.79], [2.65, 2.78, 35.73], [3.07, 5.29, 35.32], [1.94, 4.15, 35.25], [6.05, 1.98, 35.18], [5.52, 4.54, 34.76], [6.67, 3.42, 34.76], [1.36, 3.85, 33.8], [7.16, 3.43, 33.22], [1.37, 3.24, 32.31], [2.78, 2.62, 31.84], [2.74, 6.24, 32.48], [6.71, 3.82, 31.7], [4.93, 1.17, 31.35], [5.14, 3.67, 31.38], [4.11, 2.5, 30.92], [7.98, 0.35, 31.3], [7.62, 2.88, 30.76], [-0.81, 1.75, 31.03], [3.08, 5.49, 30.08], [-1.96, 5.56, 49.38], [-1.19, 4.85, 48.25], [0.43, 4.41, 48.38], [0.56, 7.52, 47.75], [1.99, 1.22, 47.47], [4.81, 6.84, 47.61], [0.44, 1.06, 47.57], [8.72, 0.0, 47.34], [-1.19, 5.76, 46.83], [2.9, 0.07, 46.98], [-0.61, 7.23, 46.72], [1.13, 4.14, 45.8], [-0.1, 7.54, 45.23], [3.84, 7.8, 44.27], [-4.13, 7.35, 44.29], [0.54, 2.42, 43.86], [-0.29, 8.18, 43.78], [-2.25, 5.61, 43.72], [-1.83, 8.12, 43.31], [-2.96, 6.98, 43.25], [1.15, 4.81, 43.17], [0.63, 7.35, 42.75], [1.78, 6.24, 42.76], [-3.59, 6.88, 41.76], [2.4, 6.17, 41.27], [-3.23, 6.38, 40.27], [-1.69, 5.95, 40.28], [2.99, 1.0, 39.87], [2.16, 6.77, 39.79], [0.2, 4.2, 39.73], [0.62, 6.7, 39.31], [-0.51, 5.56, 39.25], [-3.54, 7.52, 39.18], [0.7, 1.82, 38.76], [1.85, 0.7, 38.76], [-1.14, 5.47, 37.77], [2.47, 0.63, 37.28], [-0.78, 4.97, 36.28], [0.76, 4.53, 36.28], [0.68, 7.84, 35.87], [2.23, 1.23, 35.79], [5.04, 6.9, 35.73], [0.69, 1.16, 35.32], [9.08, 0.02, 35.25], [-1.09, 6.11, 35.18], [3.14, 0.41, 34.76], [-0.47, 7.54, 34.75], [3.81, 8.15, 33.75], [0.06, 7.51, 33.24], [3.77, 7.45, 32.31], [5.26, 7.12, 31.74], [0.23, 2.09, 32.21], [-0.16, 7.87, 31.67], [-2.42, 5.33, 31.29], [-1.73, 7.77, 31.21], [-2.95, 6.78, 30.89], [0.96, 4.47, 31.38], [0.83, 6.94, 30.85], [1.94, 5.76, 31.11], [0.18, 1.67, 29.71]], "largest_force_eV_per_A": 0.044}, "notes_on_the_results": {"warnings": ["Alone, the slab of SiO₂ has states deep in its gap, as a face that isn't fully reconstructed does. Its bare levels, the dipole and the work may therefore be far from a real surface's, and so may the line-up where the crystals hardly bond.", "Alone, the slab of SiO₂ has rearranged, moving an atom of O by 2.3 Å. Its bare levels are that slab's, and the work is measured against it."]}, "run_times": ["structure search with the learned potential PET-MAD and D3 (228 atoms): 1,041 s on 16 vCPUs (AMD EPYC).", "r²SCAN+rVV10 potentials and edges of a bulk crystal in our DFT code, 2 runs (6 to 12 atoms): 4 to 5 s each on 16 vCPUs (AMD EPYC, Intel Xeon).", "HSE06 band edges of a bulk crystal in our DFT code, 2 runs (6 to 12 atoms): 6 to 8 s each on 16 vCPUs (AMD EPYC).", "r²SCAN+rVV10 relaxation of a slab in our DFT code, 3 runs (108 to 228 atoms): 30 to 909 s each on 16 vCPUs (AMD EPYC).", "r²SCAN+rVV10 single point of a slab in our DFT code (228 atoms): 327 s on 60 vCPUs (AMD EPYC).", "r²SCAN+rVV10 single point of a slab in our DFT code, 2 runs (108 to 120 atoms): 73 to 198 s each on 16 vCPUs (AMD EPYC)."]}